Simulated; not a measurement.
{"reaction": "TiBr4 + PH3 → Ti(PH2)Br3 + HBr", "what": "Protolysis in the gas: the PH2 of PH3 takes the place of Br on Ti, and that leaves with its H.", "about": "One reaction of two uncharged molecules in the gas. The first is a precursor for atomic layer or chemical vapour deposition, a fragment of one or the product of its earlier exchanges, and the other a co-reactant, etchant, by-product or radical that it may meet. Such reactions run where doses overlap, and are only analogues of those on a surface. The reaction was listed by rule, so the same pair may react faster in another way, and its molecules may never have been made. Each is taken as a monomer, though some, such as BH3 and many of Al's, dimerise. Formulas show which atoms are joined, and no multiple bonds.", "method": {"program": "PySCF 2.15.1, in Gaussian basis sets with density fitting. Elements beyond Kr have scalar-relativistic core potentials, and lighter ones no relativity.", "search": "The learned potential OrbMol-v2 searched each molecule's shapes, conformers and spins. It sought the path from random guesses with the bonds half made, and by drawing the free molecules together, and followed each saddle down on both sides. Isomers of one complex are taken to interconvert freely.", "structures": "The lowest few forms of each molecule and the lowest path's saddles were relaxed in ωB97X-D3(BJ), in def2-TZVP with def2-SVP on C and H. So were that path's intermediates, and the reactants' complex and the deepest one where the potential binds them by over 34 kJ/mol, in one whole spin. That functional also gave the harmonic vibrations (by finite differences), the dipoles, the Mayer bond orders and the Hirshfeld charges, whose free atoms are spherical, spin-restricted Hartree–Fock ones.", "energies": "Single points on those structures in def2-TZVPD, with no counterpoise correction. ωB97M-V is the main method, and each molecule has the spin that is lowest in it. Open shells are unrestricted, and so is a singlet saddle, pair's complex or molecule with a partly filled d shell, where ωB97X-D3(BJ) finds that lower. Those states were tested for stability only in that functional, from which the others start. The d⁰ molecules of Cr, Ru and Os were tested too, unless a doubt says otherwise, but are taken as open shells only where all four functionals prefer that by 8 kJ/mol or more, since exact exchange favours it. Other singlet molecules are restricted and untested. r²SCAN has no exact exchange, and usually puts barriers too low. Spin–orbit coupling is left out, but for the levels of free O, OH and halogen atoms, which are from separate first-order PBE0 runs in our DFT code.", "CCSD(T)": "On restricted Hartree–Fock orbitals with a frozen core, in def2-TZVPP, plus MP2's change on going to def2-QZVPP. It isn't extrapolated to a complete basis. Transition metals' outer s and p shells, and the d shells of Ga to Br and In to I, are correlated in these valence bases with no counterpoise correction, which overbinds their saddles and complexes (by up to 26 kJ/mol, or 39%, in a few tests in MP2).", "thermal_terms": "Ideal gases at 1 bar, of rigid rotors with unscaled harmonic vibrations, each in one conformer. The entropy of modes under about 100 cm⁻¹ is damped by Grimme's formula. All the methods share these terms.", "rates": "Transition-state theory from the free reactants over each saddle, with Eckart's tunnelling. That is in series with their meeting, as hard spheres 5 Å across, and with the products' parting, by detailed balance with such a meeting (or for a single product, with its falling apart at kT/h). They're forward rates, in the limit of high pressure, with any complex in a steady state. An error of 10 kJ/mol changes one eightfold at 300 °C. The shared entropies' error can be tenfold too, and isn't in the spread."}, "known_errors": ["Against measurements on small molecules, ωB97M-V missed three of our five marks. Its reaction enthalpies are off by 7 kJ/mol on average (8%) in 27 cases with no transition metal, which passed, and by 20 (24%) in 14 with one, which missed. Its 16 rates of abstraction are off threefold on average, which passed. Its 12 other rates are off twentyfold, and their changes between like cases by 106%, which missed. The worst are its only two of transition metals: Ti(NMe2)4 with NH3 is ten million times too slow, for no known reason, and Fe(CO)4 with H2, which changes spin, 20,000 times too fast. Its 20 activation energies are off by 7 kJ/mol (42%), which missed. In that order CCSD(T), which lacks that Ti case, is off by 6%, 16%, elevenfold, eightfold and 21%. Four more cases have no calculated rate. Nearly all the rates are of silanes and germanes, and none is of Mo, W, Ru, Rh or Ir, nor of an exchange between centres, a silylation, an addition to an oxo or a transfer of O.", "In 47 random cases with a rate, most of them small, a separate search from other random starts gave one over ten times higher in 1 (2%), by 300,000 times, and over ten times lower in 2.", "DFT refines only the potential's lowest saddle for a stage, unless that fails. "], "molecules": {"TiBr4": {"spin": "singlet", "reacting_bonds": ["Ti–Br 2.30 Å, order 1.24"], "dipole_D": 0.0, "symmetry_number": 12}, "PH3": {"spin": "singlet", "reacting_bonds": ["H–P 1.42 Å, order 0.98"], "dipole_D": 0.72, "symmetry_number": 3}, "Ti(PH2)Br3": {"spin": "singlet", "reacting_bonds": ["Ti–P 2.38 Å, order 1.16"], "dipole_D": 0.74, "symmetry_number": 1}, "HBr": {"spin": "singlet", "reacting_bonds": ["H–Br 1.42 Å, order 0.99"], "dipole_D": 0.95, "symmetry_number": 1}}, "reaction_enthalpy_at_298_K_kJ_mol": {"ωB97M-V": 112.7, "PW6B95-D3(BJ)": 117.7, "PBE0-D3(BJ)": 113.9, "r²SCAN-D4": 122.4, "CCSD(T)": 120.8, "range": "9.7 kJ/mol, 8% of their mean size", "signs": "agree"}, "of_which_zero_point_kJ_mol": -5.7, "reaction_entropy_at_298_K_J_mol_K": 22.4, "ωB97M-V_reaction_free_energy_at_1_bar_kJ_mol": {"100 °C": 104.3, "200 °C": 101.6, "300 °C": 98.8, "400 °C": 95.8}, "paths": [{"whole_spin": "singlet", "tries": 192, "path": "The lowest found. A lower one may exist.", "stages": [{"saddle_between": "the reactants' complex and the products' complex, by descents in DFT", "imaginary_mode_cm-1": "656i", "enthalpy_over_the_free_reactants_at_298_K_kJ_mol": {"ωB97M-V": 150.9, "PW6B95-D3(BJ)": 141.0, "PBE0-D3(BJ)": 127.9, "r²SCAN-D4": 137.1, "CCSD(T)": 152.4, "range": "24.5 kJ/mol, 17% of their mean size", "signs": "agree"}, "of_which_zero_point_kJ_mol": -3.5, "entropy_at_298_K_J_mol_K": -132.2, "parting": ["Ti–Br 2.73 Å, order 0.52", "H–P 1.83 Å, order 0.32"], "forming": ["Ti–P 2.48 Å, order 0.92", "H–Br 1.57 Å, order 0.63"], "charge_on_the_first_reactants_atoms_e": -0.09, "structure_Å": "Ti 0.00 0.00 0.00; Br -1.96 -0.30 1.23; Br -0.42 2.00 -1.10; Br 0.46 -2.68 0.29; Br 1.94 0.47 1.17; P 0.42 -1.02 -2.22; H 0.51 -0.09 -3.27; H -0.89 -1.50 -2.44; H 0.97 -2.43 -1.18"}]}], "rates": {"°C": [100, 200, 300, 400], "log10_rate_constant_cm3_per_molecule_and_s": {"ωB97M-V": [-34.3, -29.7, -26.7, -24.5], "PW6B95-D3(BJ)": [-33.0, -28.6, -25.8, -23.7], "PBE0-D3(BJ)": [-31.1, -27.2, -24.6, -22.7], "r²SCAN-D4": [-32.4, -28.2, -25.4, -23.4], "CCSD(T)": [-34.5, -29.9, -26.8, -24.6], "range": [3.4, 2.7, 2.2, 1.9]}, "ωB97M-V_log10_chance_per_collision": [-24.9, -20.4, -17.4, -15.2], "ωB97M-V_limited_at_300_°C_by": "a saddle", "ωB97M-V_tunnelling_factor_at_the_highest_saddle": [1.3, 1.2, 1.1, 1.1]}, "run_times": ["search over shapes, conformers and spins, with the learned potential OrbMol-v2, 4 runs (2 to 7 atoms): 14 to 21 s each on 4 vCPUs (AMD EPYC, Intel Xeon).", "ωB97X-D3(BJ) relaxations and vibrations, and single points in four functionals, in PySCF, 2 runs (5 to 7 atoms): 380 to 581 s each on 8 vCPUs (AMD EPYC).", "ωB97X-D3(BJ) relaxations and vibrations, and single points in four functionals, in PySCF, 2 runs (2 to 4 atoms): 10 to 21 s each on 4 vCPUs (AMD EPYC).", "search for a reaction's path, with the learned potential OrbMol-v2, 2 runs (9 atoms): 213 to 363 s each on 16 vCPUs (AMD EPYC).", "ωB97X-D3(BJ) saddle search and vibrations, and single points in four functionals, in PySCF (9 atoms): 4,132 s on 8 vCPUs (AMD EPYC).", "CCSD(T) in a triple-zeta basis, and MP2 in that and a quadruple-zeta one, in PySCF (9 atoms): 6,646 s on 32 vCPUs (AMD EPYC).", "CCSD(T) in a triple-zeta basis, and MP2 in that and a quadruple-zeta one, in PySCF, 2 runs (5 to 7 atoms): 996 to 1,380 s each on 16 vCPUs (AMD EPYC).", "CCSD(T) in a triple-zeta basis, and MP2 in that and a quadruple-zeta one, in PySCF, 2 runs (2 to 4 atoms): 6 to 7 s each on 4 vCPUs (AMD EPYC)."]}